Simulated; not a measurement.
{"formula": "GeF3", "space_group": "P4_2/mcm", "property": "Bader charges", "method": {"name": "r²SCAN, with Bader's analysis of the density", "program": "our DFT code", "known_error": "In our tests on over 100 crystals, our DFT code's and VASP's mean charges of an element differed by 0.01 e in the median, and by about 0.3 e at most, in perchlorates, where our DFT code's match a calculation with all the electrons."}, "notes": ["Sites are numbered by element in the order of the structure's list, and are given only where an element's atoms differ by 0.05 e or more.", "A Bader charge is not an oxidation state: in a salt it's usually smaller, and in an alloy it also counts how the atoms share the space.", "Our own script averages the atoms' charges, and gives any maximum of the density on a bond between two like atoms of a non-metal or metalloid to those atoms.", "The remaining notes are on the crystal's structure and ground state.", "The gap of a halide in r²SCAN is typically 25 to 35% too narrow, by our tests."], "caution": "The crystal's structure or ground state is in some doubt; see the notes after the results.", "structure": {"cell": {"a": 4.68, "c": 8.794}, "sites": [["Ge", "2a", 0, 0, 0], ["Ge", "2d", 0.5, 0.5, 0.25], ["F", "4i", 0.2709, 0.2709, 0], ["F", "8o", 0.1969, 0.1969, 0.3564]], "relaxed_in": "r²SCAN", "starting_structure": "a guess, made by putting other elements into another crystal's structure, and relaxing or resizing it with learned potentials"}, "values": {"mean_charges_e": {"Ge": 2.24, "F": -0.75}, "charges_of_unlike_sites_e": {"Ge1": 2.81, "Ge2": 1.66}, "mean_basin_volumes_Å3": {"Ge": 9.9, "F": 12.7}}, "ground_state": {"method": "r²SCAN", "program": "our DFT code", "energy_above_hull_meV_per_atom": 52, "magnetic_order": "none"}, "notes_on_the_results": {"notes": ["The remaining notes are on the crystal's structure and ground state.", "Another structure of this formula, one built by analogy in space group Fm-3m, lies 18 meV per atom below the crystal."]}, "run_times": {"this_property": ["Our DFT code, r²SCAN single point with Bader charges (16 atoms, 192 k-points): 26 s on 4 vCPUs (Intel Xeon)."]}}